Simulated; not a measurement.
{"formula": "BiRh3O6", "space_group": "Cmmm", "property": "phonon spectrum", "method": {"name": "harmonic phonons by finite displacements in r²SCAN", "program": "The DFT code for the forces and phonopy 4.13 for the interpolation, with our own scripts for the force constants and sums", "known_error": "In our tests on crystals that r²SCAN makes metals without moments, the entropy at 298 K was typically 2% from the measured one and at worst 13% too low (13 crystals), the highest optical frequency at Γ, without any longitudinal shift, typically 4% and at worst 14% (14), and the zone's boundary wasn't tested."}, "notes": ["The force constants are from frozen waves at 9 distinct wavevectors, on a superlattice that is at least 12 Å across.", "The electrons are smeared by 0.15 eV, which weakens any anomaly that comes from the Fermi surface.", "The sums over the modes are given whether or not the crystal survives to each temperature, and leave out anharmonicity, thermal expansion and the electrons' part.", "The k-points can move a metal's low modes far: in our tests a denser mesh raised one by half in one metal, and made a large imaginary one real in another.", "An instability that the Fermi surface causes between the calculated wavevectors could be missed, as could a weak one to a uniform strain.", "The Debye temperature is that of a Debye spectrum with the same mean frequency, and can lie far from the usual one, which rests on the sound waves.", "The dispersion's lines are in the reciprocal axes of the conventional cell, and run from Γ up to the wave that doubles the primitive cell. A point with * is interpolated, which is least sure for the lowest branches, and can make a real mode imaginary.", "Wavevectors q are in the reciprocal axes of the conventional cell. After ≡ comes the shortest equivalent one.", "The vibrations are calculated without spin–orbit coupling, which can shift them with such heavy atoms."], "caution": "Some of these results are doubtful; see the notes after them.", "values": {"has_imaginary_modes": false, "highest_frequency_cm-1": 683, "optical_frequencies_at_gamma_cm-1": [91, 104, 107, 156, 176, 216, 252, 256, 277, 313, 368, 373, 388, 397, 455, 468, 471, 476, 492, 543, 564, 594, 620, 644, 647, 661, 665], "frequencies_at_zone_boundary_cm-1": {"q = (1, 0, 1/2)": [43, 56, 67, 132, 194, 201, 215, 225, 243, 280, 296, 314, 314, 346, 382, 387, 424, 437, 445, 456, 495, 498, 500, 522, 587, 595, 607, 626, 651, 663], "q = (1/2, 1/2, 1/2)": [53, 65, 110, 123, 195, 200, 220, 235, 246, 253, 269, 298, 299, 356, 357, 379, 385, 424, 434, 482, 485, 486, 510, 541, 587, 596, 612, 625, 657, 672], "q = (0, 0, 1/2)": [57, 62, 139, 163, 186, 190, 192, 208, 244, 282, 286, 292, 311, 315, 350, 371, 385, 415, 432, 439, 495, 522, 533, 540, 583, 589, 608, 617, 661, 683], "q = (1/2, 1/2, 0)": [61, 70, 100, 112, 121, 123, 174, 176, 196, 210, 215, 270, 299, 338, 395, 398, 405, 422, 453, 466, 483, 514, 525, 559, 615, 619, 641, 646, 654, 675], "q = (1, 0, 0) ≡ (0, 1, 0)": [78, 82, 90, 115, 123, 146, 167, 172, 196, 204, 208, 261, 297, 340, 360, 409, 417, 421, 466, 476, 487, 503, 527, 558, 607, 616, 633, 646, 660, 679]}, "dispersion_cm-1": {"(ζ, 0, 0)": {"ζ = 0": [0, 0, 0, 91, 104, 107, 156, 176, 216, 252, 256, 277, 313, 368, 373, 388, 397, 455, 468, 471, 476, 492, 543, 564, 594, 620, 644, 647, 661, 665], "ζ = 1/2*": [60, 76, 86, 113, 125, 137, 162, 175, 196, 197, 239, 260, 320, 339, 358, 398, 424, 430, 450, 466, 478, 523, 528, 550, 614, 619, 639, 649, 654, 674], "ζ = 1": [78, 82, 90, 115, 123, 146, 167, 172, 196, 204, 208, 261, 297, 340, 360, 409, 417, 421, 466, 476, 487, 503, 527, 558, 607, 616, 633, 646, 660, 679]}, "(0, ζ, 0)": {"ζ = 0": [0, 0, 0, 91, 104, 107, 156, 176, 216, 252, 256, 277, 313, 368, 373, 388, 397, 455, 468, 471, 476, 492, 543, 564, 594, 620, 644, 647, 661, 665], "ζ = 1/2*": [43, 58, 93, 102, 106, 135, 151, 173, 178, 235, 250, 265, 321, 330, 373, 407, 408, 424, 466, 469, 478, 527, 537, 548, 599, 619, 639, 645, 661, 674], "ζ = 1": [78, 82, 90, 115, 123, 146, 167, 172, 196, 204, 208, 261, 297, 340, 360, 409, 417, 421, 466, 476, 487, 503, 527, 558, 607, 616, 633, 646, 660, 679]}, "(0, 0, ζ)": {"ζ = 0": [0, 0, 0, 91, 104, 107, 156, 176, 216, 252, 256, 277, 313, 368, 373, 388, 397, 455, 468, 471, 476, 492, 543, 564, 594, 620, 644, 647, 661, 665], "ζ = 1/4": [54, 65, 112, 113, 114, 139, 213, 225, 233, 239, 255, 259, 325, 349, 359, 385, 412, 413, 450, 460, 477, 509, 543, 563, 599, 611, 619, 622, 651, 674], "ζ = 1/2": [57, 62, 139, 163, 186, 190, 192, 208, 244, 282, 286, 292, 311, 315, 350, 371, 385, 415, 432, 439, 495, 522, 533, 540, 583, 589, 608, 617, 661, 683]}}, "density_of_states": {"bin_width_cm-1": 40, "percent_of_modes": [0, 6, 5, 6, 7, 8, 7, 3, 5, 7, 6, 7, 7, 6, 2, 10, 8, 0]}, "mean_frequency_cm-1": 369, "mean_frequency_by_element_cm-1": {"Bi": 101, "Rh": 240, "O": 478}, "debye_temperature_of_the_mean_frequency_K": 707, "widest_gap_cm-1": 18, "branch_groups": [{"branches": 24, "range_cm-1": [0, 565], "kinetic_energy_percent": {"O": 51, "Rh": 36, "Bi": 12}}, {"branches": 6, "range_cm-1": [583, 683], "kinetic_energy_percent": {"O": 95}}], "zero_point_energy_meV_per_atom": 68.5, "vibrational_free_energy_meV_per_atom": {"50 K": 68, "100 K": 67, "200 K": 58, "298 K": 42, "600 K": -41, "1000 K": -208}, "vibrational_entropy_J_per_K_mol_atoms": {"50 K": 1.4, "100 K": 4.7, "200 K": 12.1, "298 K": 18.7, "600 K": 33.6, "1000 K": 45.7}, "isochoric_heat_capacity_J_per_K_mol_atoms": {"50 K": 2.8, "100 K": 7.1, "200 K": 14.5, "298 K": 18.8, "600 K": 23.1, "1000 K": 24.2}, "isochoric_specific_heat_at_298_K_J_per_g_K": 0.306, "mean_on_site_force_constant_N_per_m": {"Bi": 169, "Rh": 437, "O": 233}, "rms_displacement_along_one_axis_at_298_K_Å": {"Bi": 0.078, "Rh": 0.054, "O": 0.068}, "rms_displacement_along_one_axis_at_0_K_Å": {"Bi": 0.032, "Rh": 0.03, "O": 0.051}, "rms_displacement_by_axis_at_298_K_Å": {"Bi": {"a": 0.092, "b": 0.078, "c": 0.059}, "Rh": {"a": 0.049, "b": 0.051, "c": 0.061}, "O": {"a": 0.066, "b": 0.067, "c": 0.072}}}, "structure": {"cell": {"a": 7.198, "b": 10.195, "c": 3.208}, "sites": [["Bi", "2a", 0, 0, 0], ["Rh", "2b", 0.5, 0, 0], ["Rh", "4f", 0.25, 0.25, 0.5], ["O", "4j", 0, 0.1657, 0.5], ["O", "8p", 0.2025, 0.3699, 0]], "relaxed_in": "r²SCAN", "starting_structure": "a guess, made by putting other elements into another crystal's structure, and relaxing or resizing it with learned potentials"}, "ground_state": {"method": "r²SCAN", "program": "dft", "energy_above_hull_meV_per_atom": 3, "magnetic_order": "none"}, "notes_on_the_results": {"notes": ["The zone's boundary is listed only where a wave doubles the cell. The softest mode there has 97% of its kinetic energy on Bi, and moves the atoms mostly along a. Bi moves furthest.", "It's calculated as a metal, without LO–TO splitting, so if the real crystal has a gap, the top of each band of modes may be too low."]}, "run_times": {"this_property": ["r²SCAN single point (10 atoms, 576 k-points): 18 s on 4 vCPUs (AMD EPYC).", "r²SCAN single point, 66 runs: from 17 s (10 atoms, 576 k-points) to 3.1 min (40 atoms, 144 k-points) on 16 vCPUs, summing to 58 min.", "phonopy, phonon spectrum and thermal properties from given force constants (10 atoms): 2 s on 4 vCPUs (AMD EPYC).", "phonopy, phonon density of states from given force constants (10 atoms): 1 s on 4 vCPUs (AMD EPYC).", "phonopy, phonon dispersion from given force constants (10 atoms): 1 s on 4 vCPUs (AMD EPYC).", "Together these used 16 vCPU-hours."]}}